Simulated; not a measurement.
{"formula": "MgZr2F10", "space_group": "C2/c", "property": "elastic stiffness", "method": {"name": "r²SCAN, from the stresses under small strains with the atoms relaxed, at 0 K", "program": "dft", "known_error": "In our tests of r²SCAN on semiconductors and insulators without moments, the bulk modulus was typically 6% from the measured one (167 crystals), and the shear modulus 4%, mostly too high (57)."}, "notes": ["The remaining notes are on the crystal's structure and ground state.", "The gap of a halide in r²SCAN is typically 25 to 35% too narrow, by our tests."], "caution": "Some of these results are doubtful; see the notes after them.", "structure": {"cell": {"a": 5.231, "b": 15.962, "c": 8.64, "beta": 107.22}, "sites": [["Mg", "4e", 0, 0.0581, 0.25], ["Zr", "8f", 0.1744, 0.353, 0.0574], ["F", "4e", 0, 0.3384, 0.25], ["F", "4e", 0, 0.8162, 0.25], ["F", "8f", 0.0898, 0.2237, 0.0562], ["F", "8f", 0.1707, 0.0727, 0.0814], ["F", "8f", 0.1826, 0.3712, 0.6022], ["F", "8f", 0.2394, 0.4637, 0.1743]], "relaxed_in": "r²SCAN", "starting_structure": "a guess, made by putting other elements into another crystal's structure, and relaxing or resizing it with learned potentials"}, "values": {"bulk_modulus_GPa": null, "shear_modulus_GPa": null, "young_modulus_GPa": null, "poisson_ratio": null, "elastically_stable": null, "elastic_constants_GPa": null, "density_g_per_cm3": 3.82}, "ground_state": {"method": "r²SCAN", "program": "dft", "energy_above_hull_meV_per_atom": 43, "magnetic_order": "none"}, "notes_on_the_results": {"notes": ["A strain of about 1% moves atoms by up to 0.17 Å, too far for the stresses to be taken as linear in it, so there are no reliable elastic constants. The crystal is very soft along that motion, or unstable. Atoms of the site F2, counting that element's sites in the structure's order, move furthest, one of them roughly along [20−1], under the strain ε₂ = −1%, ε₄ = +1.5% (x along a and y in the plane of a and b).", "A linear fit to the stresses all the same gives, in GPa, C₁₁ = 103, C₁₂ = 24.0, C₁₃ = 53.0, C₂₂ = 114, C₂₃ = 30.8, C₃₃ = 113, C₄₄ = 4.3, C₅₅ = 64.1, C₆₆ = 6.7, C₁₅ = −17.5, C₂₅ = −7.7, C₃₅ = −11.4, C₄₆ = −24.8 (atoms relaxed under strains of about 1%, x along a and y in the plane of a and b). By those the crystal would be mechanically unstable, but such a fit can't show that it is. These numbers may be far off, and don't count as results."]}, "run_times": {"this_property": ["r²SCAN relaxation in a fixed cell for the elastic constants, 8 runs (26 atoms, 60 k-points): from 29 s to 72 s (both of those: 6 steps) on 16 vCPUs (Intel Xeon), summing to 5.5 min."]}}